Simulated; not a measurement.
{"formula": "WNi6Au", "space_group": "P4/mmm", "property": "magnetic ground state among collinear orders", "method": {"name": "r²SCAN", "program": "dft", "known_error": "On metals of V to Ni other than oxides and halides in our tests, it told rightly whether a magnet has a net moment or is an antiferromagnet in 82 of 96, made strong magnets' net moments 14% too large on average, and gave moments to 13 of 22 that have no magnetic order. Its competing phases and elements may have used any of our builds. Put on one zero, their energies agreed within 0.13 meV per atom in nine of ten, but about one magnetic run in fifty ended in another state."}, "notes": ["The moments are spins alone, and a site's is that within a sphere whose radius is about 0.4 of its atom's shortest bond.", "A label such as Ni1 counts that element's sites, in the structure's order.", "Plain r²SCAN's moments in the antiferromagnetic metals that we tested were about right where the measured ones are large, but 1 to 2 μB too high where those are about 2 μB or less. Plain r²SCAN also gives moments, small or large, to many metals that have no magnetic order."], "caution": "Some of these results are doubtful; see the notes after them.", "values": {"magnetic_order": "antiferromagnetic", "kind_of_order_is_decided_in_this_method": false, "net_moment_μB_per_formula_unit": 0.0, "site_moments_μB": {"Ni1": [0.03, -0.03], "Ni2": [0.35, -0.35]}, "list_of_orders": [{"order": "the ground state's order (spins opposed in all of the Ni2–Ni2 pairs at 3.62 Å and none at 7.25 Å)", "energy_meV_per_magnetic_atom": -1.5}, {"order": "spins opposed in none of the Ni2–Ni2 pairs at 3.62 Å and 1/3 at 7.25 Å", "energy_meV_per_magnetic_atom": -1.1}, {"order": "parallel spins (0.2 μB on Ni)", "energy_meV_per_magnetic_atom": 0}, {"order": "spins opposed in all of the Ni2–Ni2 pairs at 3.62 Å and 1/3 at 7.25 Å", "energy_meV_per_magnetic_atom": 1.8}]}, "structure": {"cell": {"a": 3.624, "c": 7.247}, "sites": [["W", "1a", 0, 0, 0], ["Ni", "1c", 0.5, 0.5, 0], ["Ni", "1d", 0.5, 0.5, 0.5], ["Ni", "4i", 0, 0.5, 0.237], ["Au", "1b", 0, 0, 0.5]], "relaxed_in": "r²SCAN", "starting_structure": "a guess, made by putting other elements into a known structure and scaling its cell"}, "ground_state": {"method": "r²SCAN", "program": "dft", "energy_above_hull_meV_per_atom": 37}, "notes_on_the_results": {"notes": ["By their coarse meshes of k-points, the list's energies can be several meV off.", "The magnetic order is undecided, since the lowest states are too close to rank with confidence. The values are for one of them. Spins are opposed in all of the Ni2–Ni2 pairs at 3.62 Å and in none at 5.13 Å. The spins form alternating (110) layers, 2.6 Å apart. DFT often gives a metal weak moments that the real one lacks, so this one's may not be real.", "This is the lowest state found from seven collinear starts. The list's distances and energies, per magnetic atom, are from rougher runs with fewer k-points, on the structure relaxed from parallel spins. With the two compared states relaxed and with the full k-points, this state lies 0.5 meV per magnetic atom below parallel spins. The list leaves out the state without moments, which lies at +8.3. The atoms that count as magnetic here are 1/6 of the Ni.", "Its bands and formation energy have no values with spin–orbit coupling, since the further runs for that didn't find the crystal's magnetic state again."]}}